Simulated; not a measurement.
{"formula": "Sr4PtI4", "space_group": "C2/m", "property": "orbital make-up of the electronic states", "method": {"name": "r²SCAN+rVV10, with Löwdin's projections of the states", "program": "our DFT code", "known_error": "In our tests on 61 crystals, our DFT code and VASP agreed within 0.05 eV on a centre and 1 point on a share nine times in ten, but another choice of orbitals often changes a share by 10 to 60% of itself, and typically moves a centre by 0.1 eV, or by 0.3 for an early metal's d and 0.7 for a metal's p."}, "notes": ["Our DFT code projects the states on free atoms' orbitals, made orthogonal by Löwdin's method, and our own script averages over energy, so counts and shares are approximate.", "A shell's centre is the mean energy of the middle 80% of its filled states, over all its element's atoms, and its marks are the means around their 10% and 90% points. Its count includes its share of the bonds, so a formally empty shell has one too.", "Energies are from the Fermi level, and states are counted down to −12 eV, or −17 for I 5p. A shell may have gaps between its marks, so its centre is a mean and needn't be a level. Weight in a distant band can pull a mark far out, and the centre too.", "Densities of states are of both spins, and are converged to about 5%, except beside narrow peaks and in dips. Those at the Fermi level are averaged over about 0.1 eV, so beside a steep edge they take in its tail.", "The rest of the states lies in shells that aren't named, such as most elements' outer s, or in no orbital, as between the atoms. Most metals' empty p shells aren't projected on, so their neighbours' counts and shares take in part of that weight.", "The empty d shell of Sr is projected on for the shares, and not for the counts.", "The d shell of Sr is wide enough to take in part of the neighbours' states, so its weight at the Fermi level can be too high.", "These states are calculated without spin–orbit coupling, which would split I 5p and Pt 5d.", "The remaining notes are on the crystal's structure and ground state.", "Without a U, r²SCAN+rVV10 can turn an insulating oxide or halide with moments into a metal.", "r²SCAN+rVV10 can give a metal moments that are too large, or that the real one lacks, and can choose the wrong order."], "values": {"filled_shells": {"Pt 5d": {"electrons_per_atom": 9.6, "centre_eV": -3.03, "lower_mark_eV": -3.3, "upper_mark_eV": -2.9}, "I 5p": {"electrons_per_atom": 5.7, "centre_eV": -4.84, "lower_mark_eV": -5.6, "upper_mark_eV": -4.1}}, "states_at_the_fermi_level_per_eV_per_atom": 0.21, "mean_states_per_eV_per_atom_in_ranges_from_the_fermi_level": {"−1.5 to 0 eV": 0.15, "−0.3 to 0 eV": 0.3, "0 to 0.3 eV": 0.28, "0 to 1.5 eV": 0.41}, "shares_at_the_fermi_level_percent": {"Sr 4d": 62, "I 5p": 6, "Pt 5d": 1, "the rest": 30}, "states_at_the_fermi_level_per_eV_per_atom_of_its_element": {"Sr 4d": 0.29, "Pt 5d": 0.018, "I 5p": 0.03}}, "structure": {"cell": {"a": 15.77, "b": 4.474, "c": 11.457, "beta": 120.38}, "sites": [["Sr", "4i", 0.1826, 0, 0.2765], ["Sr", "4i", 0.4196, 0, 0.0872], ["Pt", "2a", 0, 0, 0], ["I", "4i", 0.1898, 0, 0.7973], ["I", "4i", 0.3934, 0, 0.5794]], "relaxed_in": "r²SCAN+rVV10", "starting_structure": "a guess, made by putting other elements into another crystal's structure, and relaxing or resizing it with learned potentials"}, "ground_state": {"method": "r²SCAN+rVV10", "program": "our DFT code", "energy_above_hull_meV_per_atom": 8, "magnetic_order": "antiferromagnetic"}, "notes_on_the_results": {"notes": ["Within 1.5 eV of the Fermi level the density of states, per eV and atom and averaged over about 0.1 eV, is highest (0.60) at +1.45 eV. Unaveraged, it is under 0.002, as in a gap or a very light band, from about −2.71 to −0.86 eV.", "The remaining notes are on the crystal's structure and ground state.", "Spin–orbit coupling takes the ground state's density of states at the Fermi level from 0.21 to 0.28 per eV per atom."]}, "run_times": {"this_property": ["Our DFT code, r²SCAN+rVV10 single point with density of states, 2 runs (18 atoms, 192 k-points, 1,125-point k-mesh for the density of states, spin-polarised): 25 to 27 min each on 32 vCPUs (Intel Xeon).", "Of these, the runs added for the analysis of the shells (methods run: r²SCAN+rVV10) used 14 vCPU-hours.", "Of these, the runs added for the analysis of the Fermi level (methods run: r²SCAN+rVV10) used 13 vCPU-hours.", "A calculation may also rest on runs that weren't added for it."]}}